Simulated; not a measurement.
{"material": "I4₁/a CaMoO₄(001) on 4H SiC(11-20)", "family": "junctions of semiconductors and insulators", "design": {"substrate": "SiC 4H", "film": "CaMoO4", "fit": 1}, "method": "One abrupt interface between two stoichiometric slabs in vacuum, at 0 K, with the film strained to the substrate. Indices are on the axes of each space group's standard setting. Each crystal was relaxed beforehand in r²SCAN+rVV10 in VASP. The learned potential PET-MAD ranked its faces and endings, and with D3 chose the arrangement, and but for magnetic metals and some other magnets set the film's thinning and inner displacements and each slab's far face, which DFT holds as they are. r²SCAN+rVV10 in our DFT code (PAW, 480 eV, dipole correction) relaxed up to 6 Å on each side of the interface, and the same atoms of each slab alone, for up to three pairs of endings. The values are those of the pair with the highest work of separation less the cost of its two cuts, which is the potential's less what the bare slabs gain in DFT. Band edges are those of the unstrained bulk crystals in HSE06, plus any spin–orbit shift from r²SCAN in VASP, lined up by the atoms' potentials in each slab's middle, and followed to the interface along any field there.", "check_against_measurements": {"summary": "The valence offsets were compared with published measurements on 103 pairs, whatever face was measured, and the conduction offsets on 40, many of them derived from measured gaps. They were 0.91 and 0.93 eV off (root mean square). Half of the valence offsets were within 0.38 eV, but 19 missed by over 1 eV, and the worst by 3.9 eV. Sorted afterwards, those with a face that is said to be made neutral by a partly filled plane, or with a warning of a field, did no better than predicting no change, and those with a gap of over 6 eV were about 1.2 eV off. The work and the dipole are unchecked. About a fifth of the library was added after this comparison: most of its magnets, ordered alloys and semimetals, every crystal of over 24 atoms, and those with Pr, Nd or a noble gas.", "properties": {"valence offset": {"bar": "missed, with a mean error in a change of 0.92 eV, against a bar of 0.35 and 1.76 for predicting no change", "least_change_taken_as_resolved": "0.95 eV"}, "conduction offset": {"bar": "missed, with a mean error in a change of 0.70 eV, against a bar of 0.35 and 1.42 for predicting no change", "least_change_taken_as_resolved": "0.95 eV"}}}, "known_limit": "Our DFT code often warns that a k-mesh, which is shifted off Γ, lacks the crystal's symmetry. For 107 bulk crystals with that warning, the HSE06 gaps were within 0.1 eV of VASP's. Its effect on the slabs is untested.", "warnings": ["Nothing tests how far the two crystals would react in time, or whether this interface could be grown. Other faces, endings or oxygen contents can give very different values."], "caution": "Some of these results are doubtful; see the notes after them.", "substrate": {"formula": "SiC", "space_group": "P6_3mc (4H)", "lattice_lengths_A": [3.074, 3.074, 10.063], "face": "(11-20)", "cells_in_the_ending": 1, "outer_planes_before_relaxing": "Si₄C₄, Si₄C₄ at 1.5 Å", "on_the_relaxed_bare_face": "each element's outermost atom lies at a depth of 0.0 Å for C and 0.2 Å for Si", "hse06_gap_eV": 3.14, "r2scan_rvv10_gap_without_spin_orbit_coupling_eV": 2.57, "spin_orbit_coupling_included": false, "bare_ionisation_energy_eV": 6.57, "bare_electron_affinity_eV": 3.43}, "film": {"formula": "CaMoO4", "space_group": "I4_1/a", "lattice_lengths_A": [5.209, 5.209, 11.305], "face": "(001)", "cells_in_the_ending": 1, "outer_planes_before_relaxing": "O₂, CaMo at 1.0 Å, O₂ at 1.9 Å, O₂ at 2.8 Å", "on_the_relaxed_bare_face": "each element's outermost atom lies at a depth of 0.0 Å for O, 1.0 Å for Mo and 1.0 Å for Ca", "note": "The lattice lengths are the unstrained crystal's, and the bare levels the strained film's.", "hse06_gap_eV": 4.82, "r2scan_rvv10_gap_without_spin_orbit_coupling_eV": 3.75, "spin_orbit_coupling_included": true, "bare_ionisation_energy_eV": 8.52, "bare_electron_affinity_eV": 3.7}, "fit": "2 cells of CaMoO₄(001) on 1 of SiC(11-20), with [100] along [1-100], in 53.6 Å² and 180 atoms; the film is strained by +2.2% and −3.4% in the plane and +0.8% along its normal", "values": {"valence_offset_eV": -2.85, "conduction_offset_eV": -1.17, "work_of_separation_J_per_m2": 2.26, "shortest_distance_across_A": 1.66, "interface_dipole_eV": -0.9, "alignment": "staggered (type II), with the lower conduction edge in CaMoO₄ and the higher valence edge in SiC"}, "standard_errors": {}, "definitions": {"valence_offset_eV": "The film's valence edge less the substrate's.", "conduction_offset_eV": "The film's conduction edge less the substrate's.", "work_of_separation_J_per_m2": "The energy to part the interface into two relaxed slabs, with the film still strained.", "shortest_distance_across_A": "The shortest distance between an atom of the substrate and one of the film.", "interface_dipole_eV": "How far joining raises the film's levels against the substrate's, from where a common vacuum level puts them."}, "search": ["the learned potential PET-MAD, with D3's dispersion, relaxed 32 placings, and has a work of separation of 2.32 J/m² for this one", "SiC ends, before relaxing and in one cell of its face, in Si₄C₄, Si₄C₄ at 1.5 Å", "CaMoO₄ ends, before relaxing and in one cell of its face, in O₂, CaMo at 1.0 Å, O₂ at 1.9 Å, O₂ at 2.8 Å"], "other_endings": [], "bonding": "shortest distance across 1.66 Å (O–Si, the film's atom first); contacts within 1.17 times their covalent radii and 0.7 Å of both atoms' shortest: O–Si 7.5 per nm² at 1.66–1.79 Å, Mo–C 3.7 per nm² at 2.19–2.22 Å, Ca–C 3.7 per nm² at 2.55–2.61 Å", "structure": {"cell_A": [[5.324, 0.0, 0.0], [0.0, 10.063, 0.0], [0.0, 0.0, 50.4]], "symbols": "Si Si Si Si C C C C Si Si Si Si C C C C Si Si Si Si C C C C Si Si Si Si C C C C Si Si Si Si C C C C Si Si Si Si C C C C Si Si Si Si C C C C Si Si Si Si C C C C Si Si Si Si C C C C Si Si Si Si C C C C Si Si Si Si C C C C Si Si Si Si C C C C O O Ca Mo O O O O Ca Mo O O O O Ca Mo O O O O Ca Mo O O O O Ca Mo O O O O Ca Mo O O O O Ca Mo O O O O Ca Mo O O O O Ca Mo O O O O Ca Mo O O O O Ca Mo O O O O Ca Mo O O O O Ca Mo O O O O Ca Mo O O", "substrate_atoms": 96, "positions_from_the_learned_potential_A": [[2.85, 0.12, 6.85], [2.47, 5.15, 6.86], [1.08, 2.62, 6.88], [4.24, 7.65, 6.88], [2.64, 1.85, 6.61], [2.68, 6.88, 6.62], [0.9, 4.35, 6.69], [4.42, 9.38, 6.7], [0.02, 10.05, 8.13], [5.3, 5.02, 8.13], [3.54, 2.51, 8.1], [1.78, 7.54, 8.1], [5.3, 1.87, 8.15], [0.02, 6.9, 8.15], [3.55, 4.39, 8.15], [1.77, 9.42, 8.15], [2.67, 10.06, 9.72], [2.65, 5.03, 9.72], [0.88, 2.52, 9.72], [4.44, 7.55, 9.72], [2.66, 1.89, 9.69], [2.66, 6.92, 9.69], [0.87, 4.41, 9.7], [4.45, 9.44, 9.7], [0.0, 10.06, 11.24], [5.32, 5.03, 11.24], [3.55, 2.51, 11.23], [1.78, 7.54, 11.23], [5.32, 1.88, 11.24], [0.0, 6.91, 11.24], [3.55, 4.41, 11.24], [1.78, 9.44, 11.24], [2.66, 10.06, 12.77], [2.66, 5.03, 12.77], [0.89, 2.52, 12.77], [4.44, 7.55, 12.77], [2.66, 1.88, 12.77], [2.66, 6.92, 12.77], [0.89, 4.41, 12.77], [4.44, 9.44, 12.77], [0.0, 10.06, 14.31], [0.0, 5.03, 14.31], [3.55, 2.52, 14.31], [1.77, 7.55, 14.31], [0.0, 1.88, 14.31], [0.0, 6.92, 14.31], [3.55, 4.41, 14.31], [1.77, 9.44, 14.31], [2.66, 10.06, 15.85], [2.66, 5.03, 15.85], [0.89, 2.52, 15.85], [4.44, 7.55, 15.85], [2.66, 1.88, 15.85], [2.66, 6.92, 15.85], [0.89, 4.41, 15.85], [4.44, 9.44, 15.85], [0.0, 10.06, 17.38], [0.0, 5.03, 17.38], [3.55, 2.52, 17.38], [1.77, 7.55, 17.38], [0.0, 1.88, 17.38], [0.0, 6.92, 17.38], [3.55, 4.41, 17.38], [1.77, 9.44, 17.38], [2.66, 10.06, 18.93], [2.66, 5.03, 18.92], [0.88, 2.51, 18.94], [4.45, 7.55, 18.93], [2.66, 1.88, 18.92], [2.67, 6.92, 18.91], [0.89, 4.41, 18.91], [4.44, 9.44, 18.92], [5.32, 10.06, 20.46], [0.0, 5.03, 20.44], [3.53, 2.52, 20.47], [1.79, 7.55, 20.45], [5.31, 1.88, 20.48], [0.02, 6.92, 20.46], [3.55, 4.41, 20.44], [1.78, 9.44, 20.45], [2.65, 10.06, 22.04], [2.68, 5.01, 22.01], [0.85, 2.52, 22.04], [4.47, 7.56, 22.02], [2.62, 1.88, 22.02], [2.72, 6.9, 21.97], [0.9, 4.4, 21.95], [4.42, 9.45, 21.99], [0.06, 10.04, 23.49], [5.28, 5.02, 23.45], [3.54, 2.6, 23.49], [1.8, 7.58, 23.39], [5.25, 1.87, 23.63], [0.08, 6.89, 23.49], [3.58, 4.4, 23.47], [1.75, 9.4, 23.48], [3.97, 6.18, 43.79], [2.18, 8.94, 43.79], [0.42, 7.56, 42.77], [3.08, 0.01, 42.8], [1.79, 5.94, 41.9], [4.37, 9.18, 41.91], [4.36, 6.71, 40.97], [1.81, 8.42, 40.98], [0.42, 0.02, 40.02], [3.08, 7.57, 40.06], [2.28, 6.34, 39.06], [3.89, 8.79, 39.06], [1.23, 8.79, 38.13], [4.95, 6.33, 38.13], [3.08, 0.02, 37.16], [0.42, 7.57, 37.14], [4.46, 8.34, 36.18], [1.71, 6.79, 36.18], [1.71, 9.31, 35.29], [4.46, 5.83, 35.28], [3.08, 7.57, 34.31], [0.42, 0.02, 34.33], [4.95, 8.85, 33.33], [1.23, 6.28, 33.33], [3.89, 6.28, 32.44], [2.28, 8.85, 32.43], [0.42, 7.57, 31.46], [3.09, 0.02, 31.44], [1.8, 5.82, 30.48], [4.37, 9.31, 30.48], [4.38, 6.77, 29.52], [1.79, 8.38, 29.57], [0.41, 0.0, 28.61], [3.05, 7.54, 28.64], [2.21, 6.28, 27.72], [3.85, 8.73, 27.58], [1.12, 8.75, 26.71], [4.81, 6.37, 26.39], [2.85, 9.94, 25.84], [0.26, 7.68, 25.55], [4.63, 9.16, 24.78], [2.1, 7.1, 25.01], [3.97, 1.15, 43.79], [2.18, 3.91, 43.79], [0.42, 2.53, 42.77], [3.08, 5.05, 42.8], [1.79, 0.91, 41.9], [4.37, 4.15, 41.91], [4.36, 1.68, 40.97], [1.81, 3.39, 40.98], [0.42, 5.05, 40.02], [3.08, 2.54, 40.06], [2.28, 1.31, 39.06], [3.89, 3.76, 39.06], [1.23, 3.76, 38.13], [4.95, 1.3, 38.13], [3.08, 5.05, 37.16], [0.42, 2.53, 37.14], [4.46, 3.31, 36.18], [1.71, 1.76, 36.18], [1.71, 4.27, 35.29], [4.46, 0.79, 35.28], [3.08, 2.53, 34.31], [0.42, 5.05, 34.33], [4.95, 3.82, 33.33], [1.23, 1.24, 33.33], [3.89, 1.24, 32.44], [2.28, 3.82, 32.43], [0.42, 2.53, 31.46], [3.09, 5.05, 31.44], [1.8, 0.79, 30.48], [4.37, 4.28, 30.48], [4.44, 1.79, 29.48], [1.84, 3.32, 29.6], [0.4, 4.99, 28.66], [3.09, 2.55, 28.6], [2.37, 1.23, 27.66], [3.87, 3.76, 27.57], [1.24, 3.63, 26.92], [5.31, 1.26, 26.32], [2.84, 5.07, 25.84], [0.91, 2.52, 25.55], [0.74, 4.31, 24.72], [2.61, 2.06, 24.89]], "relaxed_positions_A": [[2.85, 0.12, 6.85], [2.47, 5.15, 6.86], [1.08, 2.62, 6.88], [4.24, 7.65, 6.88], [2.64, 1.85, 6.61], [2.68, 6.88, 6.62], [0.9, 4.35, 6.69], [4.42, 9.38, 6.7], [0.02, 10.05, 8.13], [5.3, 5.02, 8.13], [3.54, 2.51, 8.1], [1.78, 7.54, 8.1], [5.3, 1.87, 8.15], [0.02, 6.9, 8.15], [3.55, 4.39, 8.15], [1.77, 9.42, 8.15], [2.67, 10.06, 9.72], [2.65, 5.03, 9.72], [0.88, 2.52, 9.72], [4.44, 7.55, 9.72], [2.66, 1.89, 9.69], [2.66, 6.92, 9.69], [0.87, 4.41, 9.7], [4.45, 9.44, 9.7], [0.0, 10.06, 11.24], [5.32, 5.03, 11.24], [3.55, 2.51, 11.23], [1.78, 7.54, 11.23], [5.32, 1.88, 11.24], [0.0, 6.91, 11.24], [3.55, 4.41, 11.24], [1.78, 9.44, 11.24], [2.66, 10.06, 12.77], [2.66, 5.03, 12.77], [0.89, 2.52, 12.77], [4.44, 7.55, 12.77], [2.66, 1.88, 12.77], [2.66, 6.92, 12.77], [0.89, 4.41, 12.77], [4.44, 9.44, 12.77], [0.0, 10.06, 14.31], [0.0, 5.03, 14.31], [3.55, 2.52, 14.31], [1.77, 7.55, 14.31], [0.0, 1.88, 14.31], [0.0, 6.92, 14.31], [3.55, 4.41, 14.31], [1.77, 9.44, 14.31], [2.66, 10.06, 15.85], [2.66, 5.03, 15.85], [0.89, 2.52, 15.85], [4.44, 7.55, 15.85], [2.66, 1.88, 15.85], [2.66, 6.92, 15.85], [0.89, 4.41, 15.85], [4.44, 9.44, 15.85], [0.0, 10.06, 17.38], [0.0, 5.03, 17.38], [3.55, 2.52, 17.38], [1.77, 7.55, 17.38], [0.0, 1.88, 17.38], [0.0, 6.92, 17.38], [3.55, 4.41, 17.38], [1.77, 9.44, 17.38], [2.66, 10.06, 18.92], [2.66, 5.03, 18.92], [0.88, 2.52, 18.93], [4.44, 7.55, 18.93], [2.66, 1.88, 18.93], [2.67, 6.92, 18.92], [0.89, 4.41, 18.91], [4.44, 9.44, 18.92], [5.33, 10.06, 20.46], [-0.0, 5.03, 20.45], [3.53, 2.52, 20.47], [1.79, 7.55, 20.45], [5.31, 1.88, 20.48], [0.02, 6.92, 20.47], [3.55, 4.41, 20.44], [1.78, 9.44, 20.45], [2.65, 10.06, 22.03], [2.68, 5.01, 22.01], [0.86, 2.52, 22.04], [4.46, 7.55, 22.02], [2.63, 1.88, 22.02], [2.72, 6.9, 21.98], [0.9, 4.4, 21.97], [4.43, 9.45, 22.0], [0.06, 10.02, 23.49], [5.28, 5.0, 23.46], [3.54, 2.59, 23.48], [1.79, 7.58, 23.4], [5.25, 1.87, 23.64], [0.08, 6.88, 23.52], [3.58, 4.39, 23.48], [1.76, 9.41, 23.49], [3.93, 6.21, 43.74], [2.14, 8.97, 43.74], [0.38, 7.59, 42.72], [3.04, 0.04, 42.75], [1.75, 5.97, 41.85], [4.33, 9.21, 41.86], [4.31, 6.74, 40.92], [1.77, 8.44, 40.93], [0.38, 0.04, 39.97], [3.04, 7.59, 40.01], [2.24, 6.37, 39.01], [3.85, 8.81, 39.01], [1.19, 8.82, 38.09], [4.91, 6.36, 38.08], [3.04, 0.04, 37.11], [0.38, 7.59, 37.09], [4.42, 8.37, 36.13], [1.67, 6.82, 36.13], [1.67, 9.33, 35.24], [4.42, 5.85, 35.23], [3.04, 7.59, 34.26], [0.38, 0.05, 34.28], [4.9, 8.88, 33.29], [1.19, 6.3, 33.28], [3.85, 6.3, 32.39], [2.24, 8.88, 32.38], [0.38, 7.59, 31.41], [3.04, 0.04, 31.39], [1.76, 5.85, 30.44], [4.33, 9.33, 30.43], [4.34, 6.79, 29.53], [1.76, 8.4, 29.57], [0.37, 0.02, 28.54], [3.01, 7.55, 28.62], [2.2, 6.27, 27.73], [3.83, 8.73, 27.56], [1.14, 8.69, 26.72], [4.8, 6.37, 26.43], [2.83, 9.92, 25.82], [0.22, 7.67, 25.56], [4.63, 9.17, 24.8], [2.1, 7.1, 25.01], [3.93, 1.18, 43.74], [2.14, 3.94, 43.74], [0.38, 2.56, 42.72], [3.04, 5.07, 42.75], [1.75, 0.94, 41.85], [4.33, 4.18, 41.86], [4.31, 1.71, 40.92], [1.77, 3.41, 40.93], [0.38, 5.07, 39.97], [3.04, 2.56, 40.01], [2.24, 1.34, 39.01], [3.85, 3.78, 39.01], [1.19, 3.79, 38.09], [4.91, 1.33, 38.08], [3.04, 5.08, 37.11], [0.38, 2.56, 37.09], [4.42, 3.34, 36.13], [1.67, 1.79, 36.13], [1.67, 4.3, 35.24], [4.42, 0.82, 35.23], [3.04, 2.56, 34.26], [0.38, 5.08, 34.28], [4.9, 3.85, 33.29], [1.19, 1.27, 33.28], [3.85, 1.27, 32.39], [2.24, 3.84, 32.38], [0.38, 2.56, 31.41], [3.04, 5.08, 31.39], [1.76, 0.82, 30.44], [4.33, 4.3, 30.43], [4.38, 1.81, 29.48], [1.81, 3.34, 29.59], [0.36, 5.0, 28.57], [3.04, 2.56, 28.57], [2.37, 1.18, 27.67], [3.87, 3.75, 27.54], [1.28, 3.58, 26.94], [5.29, 1.26, 26.36], [2.82, 5.07, 25.82], [0.9, 2.49, 25.53], [0.73, 4.29, 24.76], [2.6, 2.06, 24.9]], "largest_force_eV_per_A": 0.042}, "notes_on_the_results": {"warnings": ["The joined cell has rearranged, moving an atom of O in CaMoO₄ by 1.9 Å, and another search could end elsewhere."]}, "run_times": ["structure search with the learned potential PET-MAD and D3 (180 atoms): 565 s on 16 vCPUs (Intel Xeon).", "r²SCAN+rVV10 potentials and edges of a bulk crystal in our DFT code, 2 runs (8 to 12 atoms): 6 to 9 s each on 16 vCPUs (AMD EPYC).", "HSE06 band edges of a bulk crystal in our DFT code, 2 runs (8 to 12 atoms): 6 to 10 s each on 16 vCPUs (AMD EPYC).", "r²SCAN+rVV10 relaxation of a slab in our DFT code, 3 runs (84 to 180 atoms): 69 to 538 s each on 16 vCPUs (AMD EPYC, Intel Xeon).", "r²SCAN+rVV10 single point of a slab in our DFT code, 3 runs (84 to 180 atoms): 21 to 125 s each on 16 vCPUs (AMD EPYC)."]}